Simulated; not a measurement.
{"material": "P6₃mc BeO(10-10) on P6₃22 BaAl₂O₄(0001)", "family": "junctions of semiconductors and insulators", "design": {"substrate": "BaAl2O4", "film": "BeO", "fit": 1}, "method": "One abrupt interface between two stoichiometric slabs in vacuum, at 0 K, with the film strained to the substrate. Indices are on the axes of each space group's standard setting. Each crystal was relaxed beforehand in r²SCAN+rVV10 in VASP. The learned potential PET-MAD ranked its faces and endings, and with D3 chose the arrangement, and but for magnetic metals and some other magnets set the film's thinning and inner displacements and each slab's far face, which DFT holds as they are. r²SCAN+rVV10 in our DFT code (PAW, 480 eV, dipole correction) relaxed up to 6 Å on each side of the interface, and the same atoms of each slab alone, for up to three pairs of endings. The values are those of the pair with the highest work of separation less the cost of its two cuts, which is the potential's less what the bare slabs gain in DFT. Band edges are those of the unstrained bulk crystals in HSE06, plus any spin–orbit shift from r²SCAN in VASP, lined up by the atoms' potentials in each slab's middle, and followed to the interface along any field there.", "check_against_measurements": {"summary": "The valence offsets were compared with published measurements on 103 pairs, whatever face was measured, and the conduction offsets on 40, many of them derived from measured gaps. They were 0.91 and 0.93 eV off (root mean square). Half of the valence offsets were within 0.38 eV, but 19 missed by over 1 eV, and the worst by 3.9 eV. Sorted afterwards, those with a face that is said to be made neutral by a partly filled plane, or with a warning of a field, did no better than predicting no change, and those with a gap of over 6 eV were about 1.2 eV off. The work and the dipole are unchecked. About a fifth of the library was added after this comparison: most of its magnets, ordered alloys and semimetals, every crystal of over 24 atoms, and those with Pr, Nd or a noble gas.", "properties": {"valence offset": {"bar": "missed, with a mean error in a change of 0.92 eV, against a bar of 0.35 and 1.76 for predicting no change", "least_change_taken_as_resolved": "0.95 eV"}, "conduction offset": {"bar": "missed, with a mean error in a change of 0.70 eV, against a bar of 0.35 and 1.42 for predicting no change", "least_change_taken_as_resolved": "0.95 eV"}}}, "warnings": ["Nothing tests how far the two crystals would react in time, or whether this interface could be grown. Other faces, endings or oxygen contents can give very different values."], "caution": "Some of these results are doubtful; see the notes after them.", "substrate": {"formula": "BaAl2O4", "space_group": "P6_322", "lattice_lengths_A": [5.183, 5.183, 8.867], "face": "(0001)", "cells_in_the_ending": 1, "outer_planes_before_relaxing": "Al, O₃ at 0.5 Å, Al at 1.0 Å, BaO at 2.7 Å", "on_the_relaxed_bare_face": "each element's outermost atom lies at a depth of 0.0 Å for Al, 0.2 Å for O and 2.4 Å for Ba", "hse06_gap_eV": 5.63, "r2scan_rvv10_gap_without_spin_orbit_coupling_eV": 4.43, "spin_orbit_coupling_included": true, "bare_ionisation_energy_eV": 7.18, "bare_electron_affinity_eV": 1.55}, "film": {"formula": "BeO", "space_group": "P6_3mc", "lattice_lengths_A": [2.689, 2.689, 4.366], "face": "(10-10)", "cells_in_the_ending": 1, "outer_planes_before_relaxing": "BeO, BeO at 0.8 Å, BeO at 2.3 Å", "on_the_relaxed_bare_face": "each element's outermost atom lies at a depth of 0.0 Å for O and 0.2 Å for Be", "note": "The lattice lengths are the unstrained crystal's, and the bare levels the strained film's.", "hse06_gap_eV": 9.59, "r2scan_rvv10_gap_without_spin_orbit_coupling_eV": 8.51, "spin_orbit_coupling_included": false, "bare_ionisation_energy_eV": 8.5, "bare_electron_affinity_eV": -1.09}, "fit": "2 cells of BeO(10-10) on 1 of BaAl₂O₄(0001), with [1-213] along [11-20], in 23.3 Å² and 91 atoms; the film is strained by +2.8% and −3.6% in the plane and +0.5% along its normal", "values": {"valence_offset_eV": 0.0, "conduction_offset_eV": 3.96, "work_of_separation_J_per_m2": 2.45, "shortest_distance_across_A": 1.63, "interface_dipole_eV": 1.32, "alignment": "between types I and II, as the two valence edges are nearly level"}, "standard_errors": {}, "definitions": {"valence_offset_eV": "The film's valence edge less the substrate's.", "conduction_offset_eV": "The film's conduction edge less the substrate's.", "work_of_separation_J_per_m2": "The energy to part the interface into two relaxed slabs, with the film still strained.", "shortest_distance_across_A": "The shortest distance between an atom of the substrate and one of the film.", "interface_dipole_eV": "How far joining raises the film's levels against the substrate's, from where a common vacuum level puts them."}, "search": ["the learned potential PET-MAD, with D3's dispersion, relaxed 32 placings of 2 pairs of endings, and has a work of separation of 2.51 J/m² for this one", "BaAl₂O₄ ends, before relaxing and in one cell of its face, in Al, O₃ at 0.5 Å, Al at 1.0 Å, BaO at 2.7 Å", "BeO ends, before relaxing and in one cell of its face, in BeO, BeO at 0.8 Å, BeO at 2.3 Å"], "other_endings": ["in the same DFT with BaAl₂O₄ ending in BaO, Al at 1.7 Å, O₃ at 2.2 Å, Al at 2.7 Å, which ranks 0.80 J/m² behind: valence offset −0.25 eV, conduction offset +3.71 eV, dipole +2.06 eV and work of separation 1.65 J/m², with a bare ionisation energy of 6.20 eV for BaAl₂O₄ and Be–O nearest across (its joined cell's furthest atom, of Be, moved 0.39 Å)"], "bonding": "shortest distance across 1.63 Å (Be–O, the film's atom first); contacts within 1.17 times their covalent radii and 0.7 Å of both atoms' shortest: Be–O 8.6 per nm² at 1.63 Å, O–Al 8.6 per nm² at 2.02 Å, Be–Al 4.3 per nm² at 2.32 Å", "structure": {"cell_A": [[5.183, 0.0, 0.0], [-2.592, 4.489, 0.0], [0.0, 0.0, 50.4]], "symbols": "Ba O Al O O O Al Ba O Al O O O Al Ba O Al O O O Al Ba O Al O O O Al Ba O Al O O O Al Be O Be O Be O Be O Be O Be O Be O Be O Be O Be O Be O Be O Be O Be O Be O Be O Be O Be O Be O Be O Be O Be O Be O Be O Be O Be O Be O Be O", "substrate_atoms": 35, "positions_from_the_learned_potential_A": [[2.59, 4.49, 7.14], [2.6, 1.5, 6.88], [2.59, 1.5, 8.61], [3.5, 2.91, 9.19], [0.91, 1.58, 9.18], [3.36, 0.01, 9.19], [-0.0, 2.99, 9.67], [5.18, 0.0, 11.41], [0.0, 2.99, 11.41], [-0.0, 2.99, 13.15], [1.82, 0.0, 13.63], [-0.91, 1.58, 13.63], [1.68, 2.91, 13.63], [2.59, 1.5, 14.1], [0.0, 0.0, 15.84], [2.59, 1.5, 15.84], [2.59, 1.5, 17.58], [-1.68, 2.91, 18.06], [0.91, 1.58, 18.06], [3.36, 0.0, 18.06], [-0.0, 2.99, 18.54], [0.0, 0.0, 20.28], [-0.0, 2.99, 20.28], [-0.0, 2.99, 22.02], [1.82, 0.0, 22.49], [-0.91, 1.58, 22.49], [1.68, 2.91, 22.49], [2.59, 1.5, 22.98], [5.06, 0.07, 24.67], [2.73, 1.42, 24.72], [2.11, 1.79, 26.28], [3.14, 2.77, 27.23], [0.61, 2.66, 25.98], [1.76, 0.4, 27.23], [-0.29, 3.17, 27.39], [-0.14, 3.08, 43.29], [-1.43, 3.83, 43.52], [1.31, 0.75, 42.87], [-0.16, 1.6, 42.8], [0.63, 4.14, 41.17], [1.79, 0.47, 41.22], [-1.93, 4.12, 40.44], [4.38, 0.48, 40.43], [-0.0, 3.0, 38.88], [-1.46, 3.84, 38.89], [1.29, 0.76, 38.1], [-0.16, 1.6, 38.08], [0.65, 4.13, 36.54], [1.78, 0.48, 36.55], [-1.94, 4.13, 35.76], [4.38, 0.48, 35.74], [-0.0, 3.0, 34.2], [-1.46, 3.84, 34.21], [1.29, 0.76, 33.42], [-0.16, 1.6, 33.4], [0.65, 4.14, 31.87], [1.78, 0.47, 31.88], [1.96, 1.87, 31.08], [0.5, 2.71, 31.13], [0.02, 3.0, 29.67], [-1.47, 3.85, 29.54], [1.26, 0.79, 28.73], [-0.14, 1.68, 28.72], [3.75, 0.84, 43.29], [2.46, 1.58, 43.52], [2.6, 3.0, 42.87], [1.14, 3.84, 42.8], [-0.66, 1.89, 41.17], [3.08, 2.72, 41.22], [1.95, 1.87, 40.44], [0.49, 2.72, 40.43], [3.89, 0.76, 38.88], [2.43, 1.6, 38.89], [2.59, 3.01, 38.1], [1.14, 3.84, 38.08], [-0.65, 1.88, 36.54], [3.08, 2.72, 36.55], [1.94, 1.88, 35.76], [0.49, 2.72, 35.74], [3.89, 0.76, 34.2], [2.43, 1.6, 34.21], [2.59, 3.01, 33.42], [1.14, 3.84, 33.4], [-0.66, 1.87, 31.87], [3.08, 2.72, 31.88], [-1.96, 4.14, 31.08], [4.36, 0.48, 31.04], [3.86, 0.78, 29.42], [2.42, 1.61, 29.53], [2.55, 3.02, 28.73], [1.07, 3.79, 28.72]], "relaxed_positions_A": [[2.59, 4.49, 7.14], [2.6, 1.5, 6.88], [2.59, 1.5, 8.61], [3.5, 2.91, 9.19], [0.91, 1.58, 9.18], [3.36, 0.01, 9.19], [-0.0, 2.99, 9.67], [5.18, 0.0, 11.41], [0.0, 2.99, 11.41], [0.0, 2.99, 13.15], [1.82, 0.0, 13.63], [-0.91, 1.58, 13.63], [1.68, 2.91, 13.63], [2.59, 1.5, 14.1], [0.0, 0.0, 15.84], [2.59, 1.5, 15.84], [2.59, 1.5, 17.58], [-1.68, 2.91, 18.06], [0.91, 1.58, 18.06], [3.36, 0.0, 18.06], [0.0, 2.99, 18.54], [0.0, 0.0, 20.28], [0.0, 2.99, 20.28], [0.0, 2.99, 22.02], [1.82, 0.0, 22.49], [-0.91, 1.58, 22.49], [1.68, 2.91, 22.49], [2.59, 1.5, 22.97], [5.07, 0.07, 24.66], [2.73, 1.42, 24.71], [2.1, 1.79, 26.28], [3.13, 2.77, 27.23], [0.61, 2.66, 25.98], [1.76, 0.41, 27.23], [-0.29, 3.17, 27.38], [-0.14, 3.09, 43.3], [-1.43, 3.83, 43.54], [1.31, 0.75, 42.89], [-0.16, 1.6, 42.82], [0.63, 4.14, 41.19], [1.79, 0.47, 41.24], [-1.94, 4.12, 40.46], [4.38, 0.48, 40.44], [-0.0, 3.01, 38.9], [-1.46, 3.84, 38.91], [1.29, 0.76, 38.12], [-0.16, 1.6, 38.1], [0.65, 4.13, 36.56], [1.78, 0.48, 36.57], [-1.95, 4.13, 35.78], [4.37, 0.48, 35.76], [-0.0, 3.01, 34.22], [-1.46, 3.84, 34.23], [1.29, 0.76, 33.43], [-0.16, 1.6, 33.42], [0.65, 4.14, 31.88], [1.78, 0.48, 31.89], [1.96, 1.87, 31.09], [0.5, 2.72, 31.14], [0.02, 2.99, 29.67], [-1.47, 3.85, 29.54], [1.25, 0.79, 28.73], [-0.15, 1.68, 28.73], [3.75, 0.84, 43.3], [2.46, 1.58, 43.54], [2.6, 3.0, 42.89], [1.14, 3.84, 42.82], [-0.66, 1.89, 41.19], [3.08, 2.72, 41.24], [1.95, 1.88, 40.46], [0.49, 2.72, 40.44], [3.89, 0.76, 38.9], [2.43, 1.6, 38.91], [2.59, 3.01, 38.12], [1.13, 3.84, 38.1], [-0.65, 1.88, 36.56], [3.08, 2.72, 36.57], [1.94, 1.88, 35.78], [0.49, 2.72, 35.76], [3.89, 0.76, 34.22], [2.43, 1.6, 34.23], [2.59, 3.01, 33.43], [1.13, 3.84, 33.42], [-0.66, 1.87, 31.88], [3.08, 2.72, 31.89], [-1.96, 4.14, 31.09], [4.36, 0.48, 31.05], [3.85, 0.78, 29.42], [2.41, 1.61, 29.54], [2.55, 3.02, 28.73], [1.07, 3.8, 28.73]], "largest_force_eV_per_A": 0.072}, "notes_on_the_results": {"warnings": ["The joined cell has rearranged, moving an atom of O in BaAl₂O₄ by 1.7 Å, and another search could end elsewhere.", "Alone, the slab of BaAl₂O₄ has rearranged, moving an atom of O by 1.5 Å, much as in the joined cell. Its bare levels are that slab's, and the work is measured against it."]}, "run_times": ["structure search with the learned potential PET-MAD and D3 (91 atoms): 232 s on 16 vCPUs (AMD EPYC).", "r²SCAN+rVV10 potentials and edges of a bulk crystal in our DFT code, 2 runs (4 to 14 atoms): 3 to 6 s each on 16 vCPUs (AMD EPYC).", "HSE06 band edges of a bulk crystal in our DFT code, 2 runs (4 to 14 atoms): 4 to 11 s each on 16 vCPUs (AMD EPYC).", "r²SCAN+rVV10 relaxation of a slab in our DFT code, 5 runs (35 to 91 atoms): 40 to 129 s each on 16 vCPUs (AMD EPYC).", "r²SCAN+rVV10 single point of a slab in our DFT code, 5 runs (35 to 91 atoms): 29 to 84 s each on 16 vCPUs (AMD EPYC, Intel Xeon)."]}